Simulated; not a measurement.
{"formula": "Pa2N3Cl", "space_group": "C2/m", "property": "effective masses", "method": {"name": "r²SCAN+rVV10 without spin–orbit coupling or phonons, as the bare bands' conductivity masses, averaged over each edge's carriers at 300 K", "program": "The DFT code and BoltzTraP2 26.3.1"}, "notes": ["A carrier's mass is the harmonic mean over directions.", "The distance to the next band is the least at one k-point, among the states within 0.1 eV of the edge.", "In reality an actinide's 5f bands are much changed by spin–orbit coupling and by correlation, which are left out, so the figures for any edge that is made of them are only a rough guide.", "Coordinates of k are in the reciprocal axes of the conventional cell.", "The remaining notes are on the crystal's structure and ground state.", "Few compounds of Pa have been made, so a missing competing phase is likelier than usual.", "The gap in r²SCAN+rVV10 is typically 20 to 30% too narrow, by our tests."], "caution": "Some of these results are doubtful; see the notes after them.", "values": {"electron_mass_mₑ": 5.8, "electron_masses_by_direction_mₑ": {"along b": 3.7, "normal to the bc plane": 4.7, "along c": 27}, "electron_density_of_states_mass_mₑ": 7.2, "effective_density_of_conduction_states_at_300_K_per_cm3": 4.8e+20, "conduction_bottom_at": "near k = (0.11, 0, 0.11)", "distance_to_the_next_conduction_band_eV": 0.01, "hole_mass_mₑ": 3.1, "hole_masses_by_direction_mₑ": {"along b": 2.1, "at 13° from the normal to the ab plane": 3.5, "at 13° from a": 5.2}, "hole_density_of_states_mass_mₑ": 6.3, "effective_density_of_valence_states_at_300_K_per_cm3": 4e+20, "valence_top_at": "near k = (0.81, 0, 0.31)", "distance_to_the_next_valence_band_eV": 0.0}, "structure": {"cell": {"a": 16.311, "b": 3.851, "c": 6.604, "beta": 92.27}, "sites": [["Pa", "4i", 0.159, 0, 0.4258], ["Pa", "4i", 0.3393, 0, 0.114], ["N", "4i", 0.12, 0, 0.7372], ["N", "4i", 0.2014, 0, 0.1042], ["N", "4i", 0.3009, 0, 0.4491], ["Cl", "4i", 0.4542, 0, 0.7671]], "relaxed_in": "r²SCAN+rVV10", "starting_structure": "a guess, made by putting other elements into another crystal's structure, and relaxing or resizing it with learned potentials"}, "ground_state": {"method": "r²SCAN+rVV10", "program": "dft", "energy_above_hull_meV_per_atom": 0, "magnetic_order": "none"}, "notes_on_the_results": {"notes": ["The remaining notes are on the crystal's structure and ground state.", "The crystal's strongest bonds, judged by their lengths, formed layers before its relaxation, and now form a three-dimensional network."], "on_the_method": {"known_error": "We have no test on bands as narrow as its electrons' and holes', whose masses depend strongly on the functional, and whose real carriers often hop as small polarons."}}, "run_times": {"this_property": ["r²SCAN+rVV10 single point with band energies, 5 runs (12 atoms, 48 k-points): from 8 s (bands at 82 k-points) to 30 s (bands at 320 k-points) on 16 vCPUs (Intel Xeon), summing to 89 s.", "r²SCAN+rVV10 single point with band energies (12 atoms, 48 k-points, bands at 2 k-points): 13 s on 4 vCPUs (Intel Xeon).", "BoltzTraP2, band interpolation and Boltzmann transport (12 atoms, 10 bands, 600 irreducible k-points): 12 s on 4 vCPUs (AMD EPYC).", "Together these used 25 vCPU-minutes."]}}